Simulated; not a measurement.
{"material": "Im-3m Fe(110) on F-43m CuI(110)", "family": "metals on semiconductors and insulators", "design": {"substrate": "CuI", "film": "Fe", "fit": 1}, "method": "One abrupt interface between two stoichiometric slabs in vacuum, at 0 K, with the film strained to the substrate. Indices are on the axes of each space group's standard setting. Each crystal was relaxed beforehand in r²SCAN+rVV10 in VASP. The learned potential PET-MAD ranked its faces and endings, and with D3 chose the arrangement, and but for magnetic metals and some other magnets set the film's thinning and inner displacements and each slab's far face, which DFT holds as they are. r²SCAN+rVV10 in our DFT code (PAW, 480 eV, dipole correction) relaxed up to 6 Å on each side of the interface, and the same atoms of each slab alone, for up to three pairs of endings. The values are those of the pair with the highest work of separation less the cost of its two cuts, which is the potential's less what the bare slabs gain in DFT. Band edges are those of the unstrained bulk crystals in HSE06, plus any spin–orbit shift from r²SCAN in VASP, lined up by the atoms' potentials in each slab's middle, and followed to the interface along any field there.", "check_against_measurements": {"summary": "The barriers were compared with published measurements on 249 pairs, whatever face was measured and with a pair's two barriers related by its measured gap, and were 0.45 eV off for electrons and 0.53 for holes (root mean square), with the largest misses on wide gaps. Their differences between two substrates under one metal beat predicting none, though for electrons only narrowly without the gaps of over 5 eV, but those between two metals on one substrate didn't: they were 0.44 eV off against 0.38, though 70% of those measured at 0.2 eV or more had the right sign. The works were compared with those of 62 pairs, mostly from liquid drops on ceramics or glass and then raised by 28% (the median by which the solid metals' calculated surface energies exceed their liquids' measured surface tensions), and were 0.76 J/m² too high on average, most of all on nitrides, SiC and diamond, and their differences were worse than predicting none (1.04 against 0.54 J/m²). The dipole is unchecked. Where two metals' barriers were calculated to differ by 0.65 eV or more, the measured difference was typically a third of that, so a ranking of metals is the calculation's, and may not hold in real contacts. The 25 electron barriers that were calculated at 0.6 eV or less, with 1.5 eV or more for holes, were 0.5 eV too low on average. About a fifth of the library was added after this comparison: most of its magnets, ordered alloys and semimetals, every crystal of over 24 atoms, and those with Pr, Nd or a noble gas. Eleven electron barriers with those metals, seven of them Cr's, were then 0.77 eV off, or 0.43 without Cr on BN, which was 2.2 eV too low. Three more were stopped unfinished.", "properties": {"electron barrier": {"bar": "missed, with an error in a change of substrate of 0.63 eV, against a bar of 0.40 and 1.31 for predicting no change", "least_change_taken_as_resolved": "0.65 eV"}, "hole barrier": {"bar": "missed, with an error in a change of substrate of 0.80 eV, against a bar of 0.40 and 1.71 for predicting no change", "least_change_taken_as_resolved": "0.8 eV"}}, "failed": {"a barrier's change between two metals on one substrate": "an error of 0.44 eV, against a bar of 0.40 and 0.38 for predicting no change", "work of separation": "an error in a change of 1.04 J/m², against a bar of 0.45 and 0.54 for predicting no change"}}, "known_limit": "Against measurements of liquid metals on crystals with a gap, this method's works of separation did worse than predicting no change. They are those of ideal, clean faces, and can be many times the measured ones, above all on diamond, SiC and nitrides. Our DFT code often warns that a k-mesh, which is shifted off Γ, lacks the crystal's symmetry. For 107 bulk crystals with that warning, the HSE06 gaps were within 0.1 eV of VASP's. Its effect on the slabs is untested.", "warnings": ["Nothing tests how far the two crystals would react in time, or whether this interface could be grown. Other faces, endings or oxygen contents can give very different values."], "caution": "Some of these results are doubtful; see the notes after them.", "substrate": {"formula": "CuI", "space_group": "F-43m", "lattice_lengths_A": [5.985, 5.985, 5.985], "face": "(110)", "cells_in_the_ending": 1, "outer_planes_before_relaxing": "CuI, CuI at 2.1 Å", "on_the_relaxed_bare_face": "each element's outermost atom lies at a depth of 0.0 Å for I and 1.2 Å for Cu", "hse06_gap_eV": 2.56, "r2scan_rvv10_gap_without_spin_orbit_coupling_eV": 1.67, "spin_orbit_coupling_included": true, "bare_ionisation_energy_eV": 5.44, "bare_electron_affinity_eV": 2.88}, "film": {"formula": "Fe", "space_group": "Im-3m", "lattice_lengths_A": [2.855, 2.855, 2.855], "face": "(110)", "cells_in_the_ending": 1, "outer_planes_before_relaxing": "Fe, Fe at 2.0 Å", "note": "The lattice lengths are the unstrained crystal's, and the bare levels the strained film's.", "bare_work_function_eV": 5.05}, "fit": "9 cells of Fe(110) on 2 of CuI(110), with [1-1-1] along [1-1-2], in 50.7 Å² and 90 atoms; the film is strained by −1.2% and −1.2% in the plane and +1.3% along its normal", "values": {"electron_barrier_eV": 1.1, "hole_barrier_eV": 1.46, "work_of_separation_J_per_m2": 1.48, "shortest_distance_across_A": 2.38, "interface_dipole_eV": 1.07}, "standard_errors": {}, "definitions": {"electron_barrier_eV": "The substrate's conduction edge less the Fermi level.", "hole_barrier_eV": "The Fermi level less the substrate's valence edge.", "work_of_separation_J_per_m2": "The energy to part the interface into two relaxed slabs, with the film still strained.", "shortest_distance_across_A": "The shortest distance between an atom of the substrate and one of the film.", "interface_dipole_eV": "How far joining raises the film's levels against the substrate's, from where a common vacuum level puts them."}, "search": ["the learned potential PET-MAD, with D3's dispersion, relaxed 32 placings, and has a work of separation of 1.66 J/m² for this one", "CuI ends, before relaxing and in one cell of its face, in CuI, CuI at 2.1 Å", "the potential has no spin, and was given Cr in place of Fe", "in the search, ferromagnetic Fe kept its bulk's structure throughout"], "other_endings": [], "bonding": "shortest distance across 2.38 Å (Fe–Cu, the film's atom first); contacts within 1.17 times their covalent radii and 0.7 Å of both atoms' shortest: Fe–Cu 15.8 per nm² at 2.38–2.96 Å, Fe–I 15.8 per nm² at 2.62–3.17 Å", "structure": {"cell_A": [[4.232, 5.985, 0.0], [-4.232, 5.985, 0.0], [0.0, 0.0, 43.2]], "symbols": "Cu I Cu I Cu I Cu I Cu I Cu I Cu I Cu I Cu I Cu I Cu I Cu I Cu I Cu I Cu I Cu I Cu I Cu I Fe Fe Fe Fe Fe Fe Fe Fe Fe Fe Fe Fe Fe Fe Fe Fe Fe Fe Fe Fe Fe Fe Fe Fe Fe Fe Fe Fe Fe Fe Fe Fe Fe Fe Fe Fe Fe Fe Fe Fe Fe Fe Fe Fe Fe Fe Fe Fe Fe Fe Fe Fe Fe Fe", "substrate_atoms": 36, "positions_from_the_learned_potential_A": [[-0.02, 0.67, 8.02], [-2.13, 7.42, 6.83], [-2.09, 8.7, 9.01], [0.01, 4.35, 9.14], [0.01, 11.93, 11.14], [-2.11, 7.43, 11.27], [2.12, 2.99, 13.34], [0.0, 4.49, 13.34], [0.0, 0.0, 15.46], [-2.12, 7.48, 15.46], [2.12, 2.99, 17.57], [0.0, 4.49, 17.57], [-0.01, 11.94, 19.69], [-2.13, 7.44, 19.69], [-2.1, 8.79, 21.93], [0.18, 4.54, 21.73], [2.91, 5.11, 24.15], [-2.1, 6.89, 23.75], [-0.02, 6.65, 8.02], [2.1, 7.42, 6.83], [2.14, 8.7, 9.01], [0.01, 10.33, 9.14], [0.01, 5.94, 11.14], [2.12, 7.43, 11.27], [2.12, 8.98, 13.34], [-0.0, 10.47, 13.34], [0.0, 5.99, 15.46], [2.12, 7.48, 15.46], [-2.12, 2.99, 17.57], [-0.0, 10.47, 17.57], [0.03, 6.04, 19.61], [2.14, 7.52, 19.7], [-2.07, 3.33, 21.52], [-0.11, 10.47, 21.85], [0.41, 5.66, 24.13], [2.46, 8.08, 23.87], [2.99, 5.25, 36.37], [-0.77, 9.91, 34.33], [2.99, 5.25, 32.28], [-0.77, 9.91, 30.24], [2.99, 5.25, 28.19], [-0.77, 9.91, 26.15], [0.17, 1.26, 36.37], [-3.6, 5.92, 34.33], [0.17, 1.26, 32.28], [-3.6, 5.92, 30.24], [0.17, 1.26, 28.19], [-3.6, 5.92, 26.15], [2.05, 7.91, 36.37], [2.52, 6.58, 34.33], [2.05, 7.91, 32.28], [2.52, 6.58, 30.24], [2.05, 7.91, 28.19], [2.52, 6.58, 26.15], [1.58, 3.26, 36.37], [-2.18, 7.91, 34.33], [1.58, 3.26, 32.28], [-2.18, 7.91, 30.24], [1.58, 3.26, 28.19], [-2.18, 7.91, 26.15], [-0.77, 3.92, 36.37], [-0.3, 2.59, 34.33], [-0.77, 3.92, 32.28], [-0.3, 2.59, 30.24], [-0.77, 3.92, 28.19], [-0.3, 2.59, 26.15], [-3.13, 4.59, 36.37], [1.58, 9.24, 34.33], [-3.13, 4.59, 32.28], [1.58, 9.24, 30.24], [-3.13, 4.59, 28.19], [1.58, 9.24, 26.15], [0.64, 5.92, 36.37], [1.11, 4.59, 34.33], [0.64, 5.92, 32.28], [1.11, 4.59, 30.24], [0.64, 5.92, 28.19], [1.11, 4.59, 26.15], [-1.71, 6.58, 36.37], [-1.24, 5.25, 34.33], [-1.71, 6.58, 32.28], [-1.24, 5.25, 30.24], [-1.71, 6.58, 28.19], [-1.24, 5.25, 26.15], [-0.3, 8.58, 36.37], [0.17, 7.25, 34.33], [-0.3, 8.58, 32.28], [0.17, 7.25, 30.24], [-0.3, 8.58, 28.19], [0.17, 7.25, 26.15]], "relaxed_positions_A": [[-0.02, 0.67, 8.02], [-2.13, 7.42, 6.83], [-2.09, 8.7, 9.01], [0.01, 4.35, 9.14], [0.01, 11.93, 11.14], [-2.11, 7.43, 11.27], [2.12, 2.99, 13.34], [0.0, 4.49, 13.34], [0.0, 0.0, 15.46], [-2.12, 7.48, 15.46], [2.12, 2.99, 17.57], [0.0, 4.49, 17.57], [-0.04, 11.99, 19.68], [-2.11, 7.44, 19.67], [-2.03, 8.84, 21.87], [0.17, 4.49, 21.78], [2.97, 5.02, 24.24], [-1.95, 7.04, 23.73], [-0.02, 6.65, 8.02], [2.1, 7.42, 6.83], [2.14, 8.7, 9.01], [0.01, 10.33, 9.14], [0.01, 5.94, 11.14], [2.12, 7.43, 11.27], [2.12, 8.98, 13.34], [0.0, 10.47, 13.34], [0.0, 5.99, 15.46], [2.12, 7.48, 15.46], [-2.12, 2.99, 17.57], [0.0, 10.47, 17.57], [0.04, 6.0, 19.68], [2.11, 7.56, 19.7], [-2.1, 3.33, 21.59], [-0.1, 10.58, 21.85], [0.46, 5.66, 24.17], [2.13, 7.98, 23.84], [2.99, 5.22, 36.33], [-0.77, 9.88, 34.29], [2.99, 5.22, 32.24], [-0.77, 9.87, 30.22], [2.99, 5.22, 28.21], [-0.75, 9.83, 26.25], [0.17, 1.23, 36.33], [-3.59, 5.89, 34.29], [0.17, 1.23, 32.24], [-3.6, 5.89, 30.21], [0.17, 1.23, 28.17], [-3.6, 5.84, 26.1], [2.05, 7.88, 36.33], [2.52, 6.55, 34.29], [2.05, 7.88, 32.24], [2.52, 6.55, 30.21], [2.05, 7.88, 28.17], [2.5, 6.5, 26.14], [1.58, 3.23, 36.33], [-2.18, 7.88, 34.29], [1.58, 3.23, 32.24], [-2.18, 7.87, 30.22], [1.58, 3.22, 28.21], [-2.23, 7.94, 26.18], [-0.77, 3.89, 36.33], [-0.3, 2.56, 34.29], [-0.77, 3.89, 32.24], [-0.3, 2.56, 30.21], [-0.77, 3.88, 28.18], [-0.34, 2.57, 26.13], [-3.12, 4.56, 36.33], [1.58, 9.21, 34.29], [-3.12, 4.56, 32.24], [1.58, 9.21, 30.22], [-3.13, 4.56, 28.18], [1.55, 9.26, 26.15], [0.64, 5.89, 36.33], [1.11, 4.56, 34.29], [0.64, 5.89, 32.24], [1.11, 4.56, 30.21], [0.63, 5.89, 28.17], [1.16, 4.48, 26.18], [-1.71, 6.55, 36.33], [-1.24, 5.22, 34.29], [-1.71, 6.55, 32.24], [-1.24, 5.22, 30.21], [-1.72, 6.54, 28.17], [-1.19, 5.18, 26.12], [-0.3, 8.55, 36.33], [0.17, 7.22, 34.29], [-0.3, 8.55, 32.24], [0.17, 7.21, 30.22], [-0.29, 8.52, 28.21], [0.14, 7.24, 26.1]], "largest_force_eV_per_A": 0.049}, "notes_on_the_results": {"warnings": ["The joined cell has rearranged, moving an atom of Cu in CuI by 1.6 Å, and another search could end elsewhere.", "Alone, the slab of CuI has rearranged, moving an atom of Cu by 1.4 Å. Its bare levels are that slab's, and the work is measured against it."]}, "run_times": ["structure search with the learned potential PET-MAD and D3 (90 atoms): 147 s on 16 vCPUs (Intel Xeon).", "r²SCAN+rVV10 potentials and edges of a bulk crystal in our DFT code (2 atoms): 13 s on 16 vCPUs (Intel Xeon).", "HSE06 band edges of a bulk crystal in our DFT code (2 atoms): 7 s on 16 vCPUs (AMD EPYC).", "r²SCAN+rVV10 relaxation of a slab in our DFT code, 3 runs (36 to 90 atoms): 31 to 1,496 s each on 16 vCPUs (AMD EPYC).", "r²SCAN+rVV10 single point of a slab in our DFT code (90 atoms): 546 s on 60 vCPUs (AMD EPYC).", "r²SCAN+rVV10 single point of a slab in our DFT code, 2 runs (36 to 54 atoms): 91 to 195 s each on 16 vCPUs (AMD EPYC)."]}